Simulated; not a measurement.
{"material": "F-43m GaN(110) on Fddd Ag₂SO₄(011)", "family": "junctions of semiconductors and insulators", "design": {"substrate": "Ag2SO4", "film": "GaN F-43m", "fit": 1}, "method": "One abrupt interface between two stoichiometric slabs in vacuum, at 0 K, with the film strained to the substrate. Indices are on the axes of each space group's standard setting. Each crystal was relaxed beforehand in r²SCAN+rVV10 in VASP. The learned potential PET-MAD ranked its faces and endings, and with D3 chose the arrangement, and but for magnetic metals and some other magnets set the film's thinning and inner displacements and each slab's far face, which DFT holds as they are. r²SCAN+rVV10 in our DFT code (PAW, 480 eV, dipole correction) relaxed up to 6 Å on each side of the interface, and the same atoms of each slab alone, for up to three pairs of endings. The values are those of the pair with the highest work of separation less the cost of its two cuts, which is the potential's less what the bare slabs gain in DFT. Band edges are those of the unstrained bulk crystals in HSE06, plus any spin–orbit shift from r²SCAN in VASP, lined up by the atoms' potentials in each slab's middle, and followed to the interface along any field there.", "check_against_measurements": {"summary": "The valence offsets were compared with published measurements on 103 pairs, whatever face was measured, and the conduction offsets on 40, many of them derived from measured gaps. They were 0.91 and 0.93 eV off (root mean square). Half of the valence offsets were within 0.38 eV, but 19 missed by over 1 eV, and the worst by 3.9 eV. Sorted afterwards, those with a face that is said to be made neutral by a partly filled plane, or with a warning of a field, did no better than predicting no change, and those with a gap of over 6 eV were about 1.2 eV off. The work and the dipole are unchecked. About a fifth of the library was added after this comparison: most of its magnets, ordered alloys and semimetals, every crystal of over 24 atoms, and those with Pr, Nd or a noble gas.", "properties": {"valence offset": {"bar": "missed, with a mean error in a change of 0.92 eV, against a bar of 0.35 and 1.76 for predicting no change", "least_change_taken_as_resolved": "0.95 eV"}, "conduction offset": {"bar": "missed, with a mean error in a change of 0.70 eV, against a bar of 0.35 and 1.42 for predicting no change", "least_change_taken_as_resolved": "0.95 eV"}}}, "known_limit": "Our DFT code often warns that a k-mesh, which is shifted off Γ, lacks the crystal's symmetry. For 107 bulk crystals with that warning, the HSE06 gaps were within 0.1 eV of VASP's. Its effect on the slabs is untested.", "warnings": ["Nothing tests how far the two crystals would react in time, or whether this interface could be grown. Other faces, endings or oxygen contents can give very different values."], "caution": "Some of these results are doubtful; see the notes after them.", "substrate": {"formula": "Ag2SO4", "space_group": "Fddd", "lattice_lengths_A": [5.774, 10.155, 12.617], "face": "(011)", "cells_in_the_ending": 1, "outer_planes_before_relaxing": "Ag₂O₂, S₂O₄ at 1.4 Å, Ag₂O₂ at 2.8 Å", "on_the_relaxed_bare_face": "each element's outermost atom lies at a depth of 0.0 Å for O, 0.4 Å for Ag and 1.2 Å for S", "hse06_gap_eV": 3.16, "r2scan_rvv10_gap_without_spin_orbit_coupling_eV": 1.77, "spin_orbit_coupling_included": true, "bare_ionisation_energy_eV": 7.05, "bare_electron_affinity_eV": 3.88}, "film": {"formula": "GaN", "space_group": "F-43m", "lattice_lengths_A": [4.497, 4.497, 4.497], "face": "(110)", "cells_in_the_ending": 1, "outer_planes_before_relaxing": "GaN, GaN at 1.6 Å", "on_the_relaxed_bare_face": "each element's outermost atom lies at a depth of 0.0 Å for N and 0.2 Å for Ga", "note": "The lattice lengths are the unstrained crystal's, and the bare levels the strained film's.", "hse06_gap_eV": 3.0, "r2scan_rvv10_gap_without_spin_orbit_coupling_eV": 2.14, "spin_orbit_coupling_included": true, "bare_ionisation_energy_eV": 6.72, "bare_electron_affinity_eV": 3.71}, "fit": "3 cells of GaN(110) on 1 of Ag₂SO₄(011), with [1-1-2] along [100], in 46.8 Å² and 142 atoms; the film is strained by +4.9% and +4.0% in the plane and −1.9% along its normal", "values": {"valence_offset_eV": 1.04, "conduction_offset_eV": 0.88, "work_of_separation_J_per_m2": 1.4, "shortest_distance_across_A": 2.04, "interface_dipole_eV": 0.71, "alignment": "staggered (type II), with the lower conduction edge in Ag₂SO₄ and the higher valence edge in GaN"}, "standard_errors": {}, "definitions": {"valence_offset_eV": "The film's valence edge less the substrate's.", "conduction_offset_eV": "The film's conduction edge less the substrate's.", "work_of_separation_J_per_m2": "The energy to part the interface into two relaxed slabs, with the film still strained.", "shortest_distance_across_A": "The shortest distance between an atom of the substrate and one of the film.", "interface_dipole_eV": "How far joining raises the film's levels against the substrate's, from where a common vacuum level puts them."}, "search": ["the learned potential PET-MAD, with D3's dispersion, relaxed 32 placings, and has a work of separation of 1.36 J/m² for this one", "Ag₂SO₄ ends, before relaxing and in one cell of its face, in Ag₂O₂, S₂O₄ at 1.4 Å, Ag₂O₂ at 2.8 Å", "GaN ends, before relaxing and in one cell of its face, in GaN, GaN at 1.6 Å"], "other_endings": [], "bonding": "shortest distance across 2.04 Å (Ga–O, the film's atom first); contacts within 1.17 times their covalent radii and 0.7 Å of both atoms' shortest: Ga–O 4.3 per nm² at 2.04–2.05 Å, N–Ag 4.3 per nm² at 2.17–2.20 Å", "structure": {"cell_A": [[5.774, 0.0, 0.0], [0.0, 8.098, 0.0], [0.0, 0.0, 50.4]], "symbols": "Ag Ag O O O O S S O O O O Ag Ag Ag Ag O O O O S S O O O O Ag Ag Ag Ag O O O O S S O O O O Ag Ag Ag Ag O O O O S S O O O O Ag Ag Ag Ag O O O O S S O O O O Ag Ag Ga N Ga N Ga N Ga N Ga N Ga N Ga N Ga N Ga N Ga N Ga N Ga N Ga N Ga N Ga N Ga N Ga N Ga N Ga N Ga N Ga N Ga N Ga N Ga N Ga N Ga N Ga N Ga N Ga N Ga N Ga N Ga N Ga N Ga N Ga N Ga N", "substrate_atoms": 70, "positions_from_the_learned_potential_A": [[1.54, 1.27, 7.07], [5.65, 5.32, 7.06], [3.51, 0.46, 6.7], [3.68, 4.51, 6.7], [1.92, 5.9, 7.65], [5.27, 1.86, 7.64], [4.42, 0.64, 7.84], [2.78, 4.69, 7.84], [5.3, 7.56, 7.99], [1.9, 3.51, 8.0], [3.56, 4.87, 9.11], [3.64, 0.82, 9.11], [5.6, 3.49, 9.37], [1.59, 7.54, 9.37], [4.36, 6.72, 10.36], [2.85, 2.67, 10.36], [0.59, 5.38, 10.66], [0.85, 1.33, 10.66], [4.93, 2.67, 11.73], [2.29, 6.72, 11.73], [1.44, 5.5, 11.87], [5.77, 1.45, 11.87], [2.29, 4.29, 12.01], [4.93, 0.24, 12.01], [0.84, 1.58, 13.09], [0.6, 5.63, 13.09], [2.89, 0.3, 13.31], [4.33, 4.35, 13.31], [1.44, 3.47, 14.39], [5.77, 7.52, 14.39], [3.49, 2.19, 14.61], [3.73, 6.24, 14.61], [2.04, 7.58, 15.69], [5.17, 3.53, 15.69], [4.33, 2.32, 15.83], [2.89, 6.37, 15.83], [5.17, 1.11, 15.97], [2.04, 5.15, 15.97], [3.73, 6.49, 17.04], [3.49, 2.44, 17.04], [5.77, 5.21, 17.26], [1.44, 1.16, 17.26], [4.33, 0.29, 18.35], [2.89, 4.34, 18.35], [0.6, 7.11, 18.57], [0.84, 3.06, 18.57], [4.93, 4.4, 19.65], [2.29, 0.35, 19.65], [1.44, 7.23, 19.78], [5.77, 3.18, 19.78], [2.29, 6.02, 19.92], [4.93, 1.97, 19.92], [0.86, 3.32, 20.98], [0.6, 7.32, 21.01], [2.86, 2.19, 21.13], [4.26, 6.3, 21.11], [1.78, 5.32, 22.35], [5.16, 1.0, 22.25], [3.47, 3.85, 23.0], [3.57, 7.72, 23.34], [1.62, 0.99, 22.97], [5.35, 5.38, 23.1], [4.77, 4.13, 23.68], [2.4, 0.28, 23.98], [5.66, 2.99, 23.54], [1.59, 7.31, 24.66], [2.88, 1.3, 24.97], [4.5, 4.41, 25.14], [5.14, 7.03, 25.18], [1.91, 3.52, 24.86], [0.96, 1.05, 43.5], [2.61, 1.91, 43.7], [3.66, 1.17, 42.25], [5.53, 1.88, 42.22], [0.77, 1.18, 40.61], [0.74, 7.27, 40.64], [3.65, 1.19, 39.09], [5.54, 1.88, 39.09], [0.76, 1.19, 37.53], [0.73, 7.27, 37.53], [5.57, 3.89, 35.97], [5.54, 1.88, 35.97], [0.76, 1.19, 34.41], [2.66, 1.88, 34.41], [3.65, 1.19, 32.85], [5.54, 1.88, 32.85], [0.76, 1.19, 31.28], [0.74, 7.27, 31.29], [3.65, 1.19, 29.73], [5.55, 1.87, 29.74], [0.76, 1.19, 28.11], [0.76, 7.28, 28.14], [3.79, 1.1, 26.77], [5.49, 1.9, 26.68], [2.88, 3.75, 43.5], [4.53, 4.61, 43.7], [5.59, 3.87, 42.25], [1.68, 4.58, 42.22], [2.69, 3.88, 40.61], [2.67, 1.87, 40.64], [5.57, 3.89, 39.09], [1.7, 4.58, 39.09], [2.68, 3.89, 37.53], [2.66, 1.88, 37.53], [1.72, 6.59, 35.97], [1.7, 4.58, 35.97], [2.68, 3.89, 34.41], [4.58, 4.58, 34.41], [5.57, 3.89, 32.85], [1.7, 4.58, 32.85], [2.68, 3.89, 31.28], [2.65, 1.88, 31.29], [5.56, 3.87, 29.75], [1.68, 4.57, 29.74], [2.66, 3.88, 28.14], [2.63, 1.88, 28.15], [5.58, 3.78, 26.76], [1.56, 4.63, 26.7], [4.81, 6.45, 43.5], [0.68, 7.31, 43.7], [1.74, 6.57, 42.25], [3.61, 7.28, 42.22], [4.62, 6.58, 40.61], [4.59, 4.57, 40.64], [1.72, 6.59, 39.09], [3.62, 7.27, 39.09], [4.61, 6.59, 37.53], [4.58, 4.58, 37.53], [3.65, 1.19, 35.97], [3.62, 7.27, 35.97], [4.61, 6.59, 34.41], [0.73, 7.27, 34.41], [1.72, 6.59, 32.85], [3.62, 7.27, 32.85], [4.61, 6.58, 31.3], [4.58, 4.57, 31.3], [1.74, 6.58, 29.74], [3.64, 7.27, 29.76], [4.65, 6.55, 28.2], [4.53, 4.57, 28.2], [1.9, 6.51, 26.73], [3.64, 7.28, 26.76]], "relaxed_positions_A": [[1.54, 1.27, 7.07], [5.65, 5.32, 7.06], [3.51, 0.46, 6.7], [3.68, 4.51, 6.7], [1.92, 5.9, 7.65], [5.27, 1.86, 7.64], [4.42, 0.64, 7.84], [2.78, 4.69, 7.84], [5.3, 7.56, 7.99], [1.9, 3.51, 8.0], [3.56, 4.87, 9.11], [3.64, 0.82, 9.11], [5.6, 3.49, 9.37], [1.59, 7.54, 9.37], [4.36, 6.72, 10.36], [2.85, 2.67, 10.36], [0.59, 5.38, 10.66], [0.85, 1.33, 10.66], [4.93, 2.67, 11.73], [2.29, 6.72, 11.73], [1.44, 5.5, 11.87], [5.77, 1.45, 11.87], [2.29, 4.29, 12.01], [4.93, 0.24, 12.01], [0.84, 1.58, 13.09], [0.6, 5.63, 13.09], [2.89, 0.3, 13.31], [4.33, 4.35, 13.31], [1.44, 3.47, 14.39], [5.77, 7.52, 14.39], [3.49, 2.19, 14.61], [3.73, 6.24, 14.61], [2.04, 7.58, 15.69], [5.17, 3.53, 15.69], [4.33, 2.32, 15.83], [2.89, 6.37, 15.83], [5.17, 1.11, 15.97], [2.04, 5.15, 15.97], [3.73, 6.49, 17.04], [3.49, 2.44, 17.04], [5.77, 5.21, 17.26], [1.44, 1.16, 17.26], [4.33, 0.29, 18.35], [2.89, 4.34, 18.35], [0.6, 7.11, 18.57], [0.84, 3.06, 18.57], [4.93, 4.4, 19.65], [2.29, 0.35, 19.65], [1.44, 7.23, 19.78], [5.77, 3.18, 19.78], [2.29, 6.02, 19.92], [4.93, 1.97, 19.92], [0.86, 3.33, 20.97], [0.59, 7.32, 20.99], [2.89, 2.23, 21.14], [4.25, 6.29, 21.13], [1.81, 5.4, 22.49], [5.18, 1.01, 22.31], [3.47, 3.84, 22.97], [3.59, 7.71, 23.29], [1.67, 1.01, 22.88], [5.34, 5.38, 23.06], [4.77, 4.13, 23.66], [2.41, 0.28, 23.9], [5.67, 2.99, 23.52], [1.58, 7.31, 24.54], [2.87, 1.29, 24.92], [4.49, 4.41, 25.1], [5.15, 7.05, 25.15], [1.9, 3.5, 24.84], [0.93, 1.04, 43.48], [2.58, 1.9, 43.68], [3.64, 1.16, 42.23], [5.51, 1.87, 42.2], [0.75, 1.17, 40.59], [0.72, 7.26, 40.62], [3.62, 1.17, 39.06], [5.52, 1.86, 39.06], [0.74, 1.17, 37.5], [0.71, 7.26, 37.5], [5.55, 3.87, 35.94], [5.52, 1.86, 35.94], [0.74, 1.17, 34.38], [2.64, 1.86, 34.38], [3.62, 1.17, 32.82], [5.52, 1.86, 32.82], [0.73, 1.17, 31.26], [0.71, 7.26, 31.26], [3.62, 1.17, 29.71], [5.52, 1.85, 29.72], [0.73, 1.17, 28.09], [0.74, 7.26, 28.12], [3.76, 1.08, 26.75], [5.47, 1.88, 26.64], [2.86, 3.74, 43.48], [4.51, 4.6, 43.68], [5.57, 3.86, 42.23], [1.66, 4.57, 42.2], [2.67, 3.87, 40.59], [2.65, 1.86, 40.62], [5.55, 3.87, 39.06], [1.67, 4.56, 39.06], [2.66, 3.87, 37.5], [2.64, 1.86, 37.5], [1.7, 6.57, 35.94], [1.67, 4.56, 35.94], [2.66, 3.87, 34.38], [4.56, 4.56, 34.38], [5.55, 3.87, 32.82], [1.67, 4.56, 32.82], [2.65, 3.87, 31.26], [2.63, 1.86, 31.26], [5.53, 3.85, 29.73], [1.66, 4.56, 29.71], [2.63, 3.86, 28.13], [2.6, 1.87, 28.12], [5.55, 3.76, 26.74], [1.53, 4.61, 26.67], [4.78, 6.44, 43.48], [0.66, 7.3, 43.68], [1.72, 6.56, 42.23], [3.59, 7.27, 42.2], [4.6, 6.57, 40.59], [4.57, 4.56, 40.62], [1.7, 6.57, 39.06], [3.6, 7.26, 39.06], [4.59, 6.57, 37.5], [4.56, 4.56, 37.5], [3.62, 1.17, 35.94], [3.6, 7.26, 35.94], [4.59, 6.57, 34.38], [0.71, 7.26, 34.38], [1.7, 6.57, 32.82], [3.6, 7.26, 32.82], [4.59, 6.57, 31.28], [4.55, 4.56, 31.27], [1.72, 6.57, 29.72], [3.61, 7.26, 29.73], [4.63, 6.54, 28.18], [4.5, 4.56, 28.17], [1.88, 6.48, 26.73], [3.62, 7.26, 26.72]], "largest_force_eV_per_A": 0.042}, "notes_on_the_results": {"warnings": ["The joined cell has rearranged, moving an atom of O in Ag₂SO₄ by 1.4 Å, and another search could end elsewhere."]}, "run_times": ["structure search with the learned potential PET-MAD and D3 (142 atoms): 540 s on 16 vCPUs (AMD EPYC).", "r²SCAN+rVV10 potentials and edges of a bulk crystal in our DFT code, 2 runs (2 to 14 atoms): 6 to 7 s each on 16 vCPUs (AMD EPYC).", "HSE06 band edges of a bulk crystal in our DFT code, 2 runs (2 to 14 atoms): 4 to 24 s each on 16 vCPUs (AMD EPYC).", "r²SCAN+rVV10 relaxation of a slab in our DFT code, 3 runs (70 to 142 atoms): 52 to 447 s each on 16 vCPUs (AMD EPYC, Intel Xeon).", "r²SCAN+rVV10 single point of a slab in our DFT code, 3 runs (70 to 142 atoms): 43 to 265 s each on 16 vCPUs (AMD EPYC, Intel Xeon)."]}